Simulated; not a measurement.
{"material": "R-3m KLaTe₂(0001) on R-3m Sr₃V₂O₈(0001)", "family": "junctions of semiconductors and insulators", "design": {"substrate": "Sr3V2O8", "film": "KLaTe2", "fit": 1}, "method": "One abrupt interface between two stoichiometric slabs in vacuum, at 0 K, with the film strained to the substrate. Indices are on the axes of each space group's standard setting. Each crystal was relaxed beforehand in r²SCAN+rVV10 in VASP. The learned potential PET-MAD ranked its faces and endings, and with D3 chose the arrangement, and but for magnetic metals and some other magnets set the film's thinning and inner displacements and each slab's far face, which DFT holds as they are. r²SCAN+rVV10 in our DFT code (PAW, 480 eV, dipole correction) relaxed up to 6 Å on each side of the interface, and the same atoms of each slab alone, for up to three pairs of endings. The values are those of the pair with the highest work of separation less the cost of its two cuts, which is the potential's less what the bare slabs gain in DFT. Band edges are those of the unstrained bulk crystals in HSE06, plus any spin–orbit shift from r²SCAN in VASP, lined up by the atoms' potentials in each slab's middle, and followed to the interface along any field there.", "check_against_measurements": {"summary": "The valence offsets were compared with published measurements on 103 pairs, whatever face was measured, and the conduction offsets on 40, many of them derived from measured gaps. They were 0.91 and 0.93 eV off (root mean square). Half of the valence offsets were within 0.38 eV, but 19 missed by over 1 eV, and the worst by 3.9 eV. Sorted afterwards, those with a face that is said to be made neutral by a partly filled plane, or with a warning of a field, did no better than predicting no change, and those with a gap of over 6 eV were about 1.2 eV off. The work and the dipole are unchecked. About a fifth of the library was added after this comparison: most of its magnets, ordered alloys and semimetals, every crystal of over 24 atoms, and those with Pr, Nd or a noble gas.", "properties": {"valence offset": {"bar": "missed, with a mean error in a change of 0.92 eV, against a bar of 0.35 and 1.76 for predicting no change", "least_change_taken_as_resolved": "0.95 eV"}, "conduction offset": {"bar": "missed, with a mean error in a change of 0.70 eV, against a bar of 0.35 and 1.42 for predicting no change", "least_change_taken_as_resolved": "0.95 eV"}}}, "known_limit": "Our DFT code often warns that a k-mesh, which is shifted off Γ, lacks the crystal's symmetry. For 107 bulk crystals with that warning, the HSE06 gaps were within 0.1 eV of VASP's. Its effect on the slabs is untested.", "warnings": ["Nothing tests how far the two crystals would react in time, or whether this interface could be grown. Other faces, endings or oxygen contents can give very different values."], "caution": "Some of these results are doubtful; see the notes after them.", "substrate": {"formula": "Sr3V2O8", "space_group": "R-3m", "lattice_lengths_A": [5.579, 5.579, 20.135], "face": "(0001)", "cells_in_the_ending": 1, "outer_planes_before_relaxing": "Sr, O₃ at 0.6 Å, V at 1.2 Å, SrO at 2.5 Å", "on_the_relaxed_bare_face": "each element's outermost atom lies at a depth of 0.0 Å for Sr, 0.2 Å for O and 1.0 Å for V", "hse06_gap_eV": 5.23, "r2scan_rvv10_gap_without_spin_orbit_coupling_eV": 4.06, "spin_orbit_coupling_included": true, "bare_ionisation_energy_eV": 5.37, "bare_electron_affinity_eV": 0.14}, "film": {"formula": "KLaTe2", "space_group": "R-3m", "lattice_lengths_A": [4.692, 4.692, 24.261], "face": "(0001)", "cells_in_the_ending": 2, "outer_planes_before_relaxing": "K, Te₂ at 2.3 Å", "on_the_relaxed_bare_face": "each element's outermost atom lies at a depth of 0.0 Å for K, 1.8 Å for Te and 3.5 Å for La", "note": "The lattice lengths are the unstrained crystal's, and the bare levels the strained film's.", "hse06_gap_eV": 1.96, "r2scan_rvv10_gap_without_spin_orbit_coupling_eV": 1.93, "spin_orbit_coupling_included": true, "bare_ionisation_energy_eV": 2.9, "bare_electron_affinity_eV": 0.94}, "fit": "4 cells of KLaTe₂(0001) on 3 of Sr₃V₂O₈(0001), with [11-20] along [10-10], in 80.9 Å² and 165 atoms; the film is strained by +3.0% and +3.0% in the plane and −2.7% along its normal", "values": {"valence_offset_eV": 2.0, "conduction_offset_eV": -1.27, "work_of_separation_J_per_m2": 0.72, "shortest_distance_across_A": 2.5, "interface_dipole_eV": -0.48, "alignment": "straddling (type I), with the lower conduction edge in KLaTe₂ and the higher valence edge in KLaTe₂"}, "standard_errors": {}, "definitions": {"valence_offset_eV": "The film's valence edge less the substrate's.", "conduction_offset_eV": "The film's conduction edge less the substrate's.", "work_of_separation_J_per_m2": "The energy to part the interface into two relaxed slabs, with the film still strained.", "shortest_distance_across_A": "The shortest distance between an atom of the substrate and one of the film.", "interface_dipole_eV": "How far joining raises the film's levels against the substrate's, from where a common vacuum level puts them."}, "search": ["the learned potential PET-MAD, with D3's dispersion, relaxed 32 placings, and has a work of separation of 0.77 J/m² for this one", "Sr₃V₂O₈ ends, before relaxing and in one cell of its face, in Sr, O₃ at 0.6 Å, V at 1.2 Å, SrO at 2.5 Å", "KLaTe₂(0001) is made neutral by a partly filled outer plane, and ends, before relaxing and in 2 cells of its face, in K, Te₂ at 2.3 Å"], "other_endings": [], "bonding": "shortest distance across 2.50 Å (K–O, the film's atom first); contacts within 1.17 times their covalent radii and 0.7 Å of both atoms' shortest: K–O 7.4 per nm² at 2.50–2.58 Å, Te–Sr 3.7 per nm² at 3.72–3.85 Å", "structure": {"cell_A": [[0.0, 9.663, 0.0], [-8.368, -4.831, 0.0], [0.0, 0.0, 56.0]], "symbols": "Sr O O O V O Sr O V O O O Sr Sr O O O V O Sr O V O O O Sr Sr O O O V O Sr O V O O O Sr Sr O O O V O Sr O V O O O Sr Sr O O O V O Sr O V O O O Sr Sr O O O V O Sr O V O O O Sr Sr O O O V O Sr O V O O O Sr Sr O O O V O Sr O V O O O Sr Sr O O O V O Sr O V O O O Sr K Te Te La La Te Te K K Te Te La La Te Te K K Te Te La La Te Te K K Te Te La La Te Te K K Te Te La La Te Te K K Te Te La La Te Te K", "substrate_atoms": 117, "positions_from_the_learned_potential_A": [[-5.68, 0.01, 6.67], [-6.92, 2.18, 7.1], [-4.07, 2.73, 7.3], [-5.95, 4.95, 6.91], [-2.84, 1.61, 7.68], [-2.6, 4.67, 8.95], [-5.74, 3.41, 9.09], [-2.69, 1.29, 9.35], [-2.8, 4.83, 10.63], [-4.18, 3.99, 11.16], [-7.0, 4.08, 11.29], [-5.65, 1.63, 11.12], [-2.79, 1.61, 11.77], [-5.58, 3.22, 13.19], [-4.18, 0.81, 13.78], [-1.4, 0.81, 13.78], [-2.79, 3.22, 13.78], [-2.79, 4.83, 14.37], [-5.58, 3.22, 15.6], [-2.79, 1.61, 15.83], [-2.79, 4.83, 16.07], [-5.58, 3.22, 17.3], [-1.4, 2.42, 17.88], [-4.18, 2.42, 17.88], [-2.79, 0.0, 17.88], [-2.79, 4.83, 18.48], [-2.79, 1.61, 19.9], [-4.24, 4.03, 20.42], [-7.03, 3.98, 20.58], [-5.56, 1.6, 20.52], [-5.58, 3.21, 21.08], [-2.64, 1.62, 22.31], [-5.74, -0.0, 22.59], [-5.4, 3.25, 22.77], [-2.79, 1.67, 24.0], [-4.34, 1.16, 24.54], [-1.54, 0.7, 24.66], [-2.39, 3.22, 24.52], [-5.88, 3.4, 25.1], [-0.1, 0.01, 6.67], [-1.34, 2.18, 7.1], [-6.86, -2.1, 7.3], [-0.37, 4.95, 6.91], [-5.63, -3.23, 7.68], [-5.39, -0.16, 8.95], [-0.16, 3.41, 9.09], [-5.48, 6.12, 9.35], [-5.58, 0.0, 10.63], [-6.97, -0.84, 11.16], [-1.42, 4.08, 11.29], [-0.07, 1.63, 11.12], [-5.58, -3.22, 11.77], [-8.37, -1.61, 13.19], [-6.97, -4.03, 13.78], [-4.18, 5.64, 13.78], [-5.58, -1.61, 13.78], [-5.58, -0.0, 14.37], [-0.0, 3.22, 15.6], [-5.58, -3.22, 15.83], [-5.58, -0.0, 16.07], [-0.0, 3.22, 17.3], [-4.18, -2.42, 17.88], [-6.97, -2.42, 17.88], [-5.58, 4.83, 17.88], [-5.58, -0.0, 18.48], [-5.58, -3.22, 19.9], [-6.98, -0.83, 20.44], [-1.41, 3.98, 20.58], [-8.33, -3.23, 20.5], [-8.34, -1.63, 21.08], [-5.14, 6.41, 22.29], [-0.22, -0.0, 22.52], [-8.13, -1.67, 22.77], [-5.47, 6.39, 23.95], [-7.0, -3.96, 24.33], [-4.36, 5.34, 24.7], [-5.34, -1.7, 24.6], [-8.3, -2.01, 25.11], [-2.89, 4.84, 6.67], [-4.13, 7.01, 7.1], [-1.28, 7.56, 7.3], [-3.16, 0.12, 6.91], [-0.05, 6.44, 7.68], [-8.18, 4.67, 8.95], [-2.95, -1.42, 9.09], [-8.27, 1.29, 9.35], [-0.01, 0.0, 10.63], [-1.39, 8.82, 11.16], [-4.21, -0.75, 11.29], [-2.86, 6.47, 11.12], [-0.0, 6.44, 11.77], [-2.79, -1.61, 13.19], [-1.39, 5.64, 13.78], [-6.97, 0.81, 13.78], [-0.0, 8.05, 13.78], [-0.0, -0.0, 14.37], [-2.79, -1.61, 15.6], [0.0, 6.44, 15.83], [-0.0, -0.0, 16.07], [-2.79, -1.61, 17.3], [-6.97, 2.42, 17.88], [-1.39, 7.25, 17.88], [-8.37, 0.0, 17.88], [-0.0, -0.0, 18.48], [-8.37, 1.61, 19.9], [-1.45, -0.77, 20.41], [-4.22, -0.84, 20.55], [-2.7, 6.44, 20.54], [-2.78, -1.6, 21.08], [-8.07, 1.41, 22.29], [-2.96, 4.76, 22.51], [-2.58, -1.44, 22.76], [-0.04, 6.32, 23.96], [-1.64, 5.92, 24.36], [-7.28, 0.5, 24.75], [-8.26, 3.12, 24.5], [-2.48, 8.14, 25.12], [-5.44, 4.8, 49.33], [-2.67, 4.81, 47.46], [-6.86, -2.44, 47.5], [-8.29, 4.81, 45.81], [-4.04, 7.22, 45.75], [-5.47, 4.81, 44.07], [-1.29, 7.23, 44.07], [-6.87, -2.44, 41.85], [-2.68, 4.81, 41.85], [-4.07, 7.23, 39.63], [-8.26, 4.81, 39.63], [-1.28, 2.4, 37.92], [-5.47, 4.81, 37.92], [-6.86, -2.44, 36.2], [-2.68, 4.81, 36.2], [-8.26, 4.81, 33.98], [-4.08, 7.23, 33.98], [-5.47, 4.81, 31.76], [-1.28, 2.39, 31.76], [-2.68, 4.81, 30.18], [-6.85, -2.49, 30.03], [-8.25, 4.8, 28.26], [-3.99, 7.25, 28.38], [-2.66, 4.8, 26.44], [-5.44, -0.03, 49.33], [-2.67, -0.02, 47.46], [-6.86, 2.39, 47.5], [-8.29, -0.02, 45.81], [-4.04, 2.39, 45.75], [-5.47, -0.02, 44.07], [-1.29, 2.39, 44.07], [-6.87, 2.39, 41.85], [-2.68, -0.02, 41.85], [-4.07, 2.39, 39.63], [-8.26, -0.02, 39.63], [-1.28, 7.23, 37.92], [-5.47, -0.02, 37.92], [-6.86, 2.39, 36.2], [-2.68, -0.02, 36.2], [-8.26, -0.02, 33.98], [-4.08, 2.39, 33.98], [-5.47, -0.02, 31.76], [-1.28, 7.23, 31.76], [-2.64, 0.01, 30.02], [-6.91, 2.41, 30.03], [-8.29, -0.11, 28.42], [-4.14, 2.47, 28.39], [-5.5, 0.0, 26.53]], "relaxed_positions_A": [[-5.68, 0.01, 6.67], [-6.92, 2.18, 7.1], [-4.07, 2.73, 7.3], [-5.95, 4.95, 6.91], [-2.84, 1.61, 7.68], [-2.6, 4.67, 8.95], [-5.74, 3.41, 9.09], [-2.69, 1.29, 9.35], [-2.8, 4.83, 10.63], [-4.18, 3.99, 11.16], [-7.0, 4.08, 11.29], [-5.65, 1.63, 11.12], [-2.79, 1.61, 11.77], [-5.58, 3.22, 13.19], [-4.18, 0.81, 13.78], [-1.4, 0.81, 13.78], [-2.79, 3.22, 13.78], [-2.79, 4.83, 14.37], [-5.58, 3.22, 15.6], [-2.79, 1.61, 15.83], [-2.79, 4.83, 16.07], [-5.58, 3.22, 17.3], [-1.4, 2.42, 17.88], [-4.18, 2.42, 17.88], [-2.79, 0.0, 17.88], [-2.79, 4.83, 18.48], [-2.79, 1.61, 19.9], [-4.24, 4.03, 20.41], [-7.03, 3.97, 20.56], [-5.55, 1.59, 20.51], [-5.58, 3.21, 21.08], [-2.67, 1.64, 22.3], [-5.71, -0.01, 22.59], [-5.43, 3.24, 22.76], [-2.8, 1.68, 23.99], [-4.33, 1.17, 24.54], [-1.53, 0.71, 24.63], [-2.38, 3.23, 24.52], [-5.9, 3.41, 25.12], [-0.1, 0.01, 6.67], [-1.34, 2.18, 7.1], [-6.86, -2.1, 7.3], [-0.37, 4.95, 6.91], [-5.63, -3.23, 7.68], [-5.39, -0.16, 8.95], [-0.16, 3.41, 9.09], [-5.48, 6.12, 9.35], [-5.58, 0.0, 10.63], [-6.97, -0.84, 11.16], [-1.42, 4.08, 11.29], [-0.07, 1.63, 11.12], [-5.58, -3.22, 11.77], [-8.37, -1.61, 13.19], [-6.97, -4.03, 13.78], [-4.18, 5.64, 13.78], [-5.58, -1.61, 13.78], [-5.58, 0.0, 14.37], [0.0, 3.22, 15.6], [-5.58, -3.22, 15.83], [-5.58, 0.0, 16.07], [0.0, 3.22, 17.3], [-4.18, -2.42, 17.88], [-6.97, -2.42, 17.88], [-5.58, 4.83, 17.88], [-5.58, 0.0, 18.48], [-5.58, -3.22, 19.9], [-6.98, -0.83, 20.44], [-1.41, 3.97, 20.56], [-8.32, -3.24, 20.48], [-8.34, -1.63, 21.08], [-5.14, 6.42, 22.28], [-0.2, 0.0, 22.51], [-8.14, -1.68, 22.77], [-5.46, 6.39, 23.95], [-6.99, -3.95, 24.33], [-4.37, 5.32, 24.68], [-5.31, -1.7, 24.6], [-8.31, -2.03, 25.13], [-2.89, 4.84, 6.67], [-4.13, 7.01, 7.1], [-1.28, 7.56, 7.3], [-3.16, 0.12, 6.91], [-0.05, 6.44, 7.68], [-8.18, 4.67, 8.95], [-2.95, -1.42, 9.09], [-8.27, 1.29, 9.35], [-0.01, 0.0, 10.63], [-1.39, 8.82, 11.16], [-4.21, -0.75, 11.29], [-2.86, 6.47, 11.12], [0.0, 6.44, 11.77], [-2.79, -1.61, 13.19], [-1.39, 5.64, 13.78], [-6.97, 0.81, 13.78], [0.0, 8.05, 13.78], [0.0, 0.0, 14.37], [-2.79, -1.61, 15.6], [0.0, 6.44, 15.83], [0.0, 0.0, 16.07], [-2.79, -1.61, 17.3], [-6.97, 2.42, 17.88], [-1.39, 7.25, 17.88], [-8.37, 0.0, 17.88], [0.0, 0.0, 18.48], [-8.37, 1.61, 19.9], [-1.45, -0.77, 20.4], [-4.22, -0.84, 20.53], [-2.69, 6.44, 20.53], [-2.78, -1.59, 21.07], [-8.09, 1.4, 22.28], [-2.96, 4.76, 22.51], [-2.59, -1.43, 22.75], [-0.04, 6.32, 23.95], [-1.64, 5.93, 24.36], [-7.28, 0.49, 24.74], [-8.25, 3.12, 24.48], [-2.46, 8.16, 25.12], [-5.44, 4.81, 49.36], [-2.67, 4.81, 47.49], [-6.86, -2.44, 47.53], [-8.29, 4.81, 45.83], [-4.04, 7.23, 45.78], [-5.47, 4.81, 44.1], [-1.28, 7.23, 44.1], [-6.86, -2.43, 41.88], [-2.68, 4.81, 41.88], [-4.07, 7.23, 39.66], [-8.26, 4.81, 39.66], [-1.28, 2.4, 37.95], [-5.47, 4.81, 37.95], [-6.86, -2.43, 36.23], [-2.68, 4.81, 36.23], [-8.26, 4.81, 34.01], [-4.07, 7.23, 34.01], [-5.47, 4.81, 31.79], [-1.28, 2.4, 31.79], [-2.68, 4.81, 30.2], [-6.86, -2.47, 30.05], [-8.24, 4.81, 28.27], [-4.0, 7.25, 28.38], [-2.66, 4.82, 26.43], [-5.44, -0.02, 49.36], [-2.67, -0.02, 47.49], [-6.86, 2.39, 47.53], [-8.29, -0.02, 45.83], [-4.04, 2.39, 45.78], [-5.47, -0.02, 44.1], [-1.28, 2.4, 44.1], [-6.86, 2.4, 41.88], [-2.68, -0.02, 41.88], [-4.07, 2.4, 39.66], [-8.26, -0.02, 39.66], [-1.28, 7.23, 37.95], [-5.47, -0.02, 37.95], [-6.86, 2.4, 36.23], [-2.68, -0.02, 36.23], [-8.26, -0.02, 34.01], [-4.07, 2.4, 34.01], [-5.47, -0.02, 31.79], [-1.28, 7.23, 31.79], [-2.64, 0.01, 30.04], [-6.89, 2.42, 30.06], [-8.29, -0.09, 28.41], [-4.12, 2.46, 28.39], [-5.5, 0.0, 26.52]], "largest_force_eV_per_A": 0.048}, "notes_on_the_results": {"warnings": ["KLaTe₂'s bare levels, and so the dipole, are those of its partly filled plane, and may be far from a real surface's. So may the line-up, where the crystals hardly bond.", "The joined cell has rearranged, moving an atom of K in KLaTe₂ by 2.8 Å, and another search could end elsewhere."]}, "run_times": ["structure search with the learned potential PET-MAD and D3 (165 atoms): 364 s on 16 vCPUs (AMD EPYC).", "r²SCAN+rVV10 potentials and edges of a bulk crystal in our DFT code, 2 runs (4 to 13 atoms): 5 to 11 s each on 16 vCPUs (AMD EPYC).", "HSE06 band edges of a bulk crystal in our DFT code, 2 runs (4 to 13 atoms): 9 to 22 s each on 16 vCPUs (AMD EPYC).", "r²SCAN+rVV10 relaxation of a slab in our DFT code, 3 runs (48 to 165 atoms): 85 to 350 s each on 16 vCPUs (Intel Xeon).", "r²SCAN+rVV10 single point of a slab in our DFT code (165 atoms): 254 s on 60 vCPUs (Intel Xeon).", "r²SCAN+rVV10 single point of a slab in our DFT code, 2 runs (48 to 117 atoms): 119 to 120 s each on 16 vCPUs (Intel Xeon)."]}